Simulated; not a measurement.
{"material": "amorphous As₃₈Si₁₄Se₃₇Te₁₁", "family": "chalcogenide glasses", "design": {"Ge": 0, "As": 38, "Sb": 0, "Si": 14, "Ga": 0, "chalcogens": {"Se": 77, "Te": 23}}, "nominal_atomic_percent": {"As": 38, "Si": 14, "Se": 36.96, "Te": 11.04}, "method": "One small cell of this glass, which a learned potential quenched from the melt. r²SCAN-D3 in the DFT code relaxed the atoms without spin, in a cell whose volume the potential had set, and HSE06 was run on the result. A gap lies between a cell's highest filled and lowest empty levels at Γ. The gap without tail states leaves about four orbitals per hundred atoms out of each band. The formation energy is from the elements' crystals, with no correction. The quench is many orders of magnitude faster than any real melt's, and the glass has no hydrogen or pores, so a deposited film may be denser or lighter. This composition may crystallise or unmix when it is really melted. In tests r²SCAN-D3 lowered the potential's resting cells by 20 to 75 meV/atom, so the potential's structures are approximate.", "check_against_measurements": "None of these values has been checked against measurements.", "atoms_in_the_cell": {"As": 30, "Se": 30, "Si": 11, "Te": 9}, "shows_crystalline_order": false, "formation_energy_ev_per_atom": -0.094, "r2scan_gap_ev": 0.641, "r2scan_gap_without_tail_states_ev": 1.837, "hse06_gap_ev": 1.008, "hse06_gap_without_tail_states_ev": 2.319, "relaxation": {"converged": true, "steps": 15, "energy_change_ev": -1.478, "largest_force_left_ev_per_angstrom": 0.056}, "structure_from_the_learned_potential": {"cubic_cell_side_angstrom": 13.616, "positions_angstrom": {"As": [[2.505, 11.775, 9.33], [6.445, 0.775, 4.265], [7.063, 5.072, 13.101], [3.465, 2.018, 10.593], [7.329, 2.257, 6.107], [1.399, 1.942, 0.62], [6.421, 1.484, 12.668], [5.374, 3.573, 11.852], [4.454, 10.786, 8.11], [11.078, 1.364, 9.278], [11.516, 10.303, 13.165], [13.518, 5.152, 11.21], [5.09, 6.273, 0.328], [13.046, 4.401, 8.867], [4.948, 8.228, 12.407], [6.774, 1.145, 9.147], [8.273, 3.755, 4.371], [13.332, 8.577, 13.185], [11.284, 12.47, 9.241], [2.882, 11.221, 13.002], [8.378, 6.367, 11.432], [5.222, 0.307, 10.83], [4.776, 1.243, 0.929], [7.613, 5.876, 7.799], [10.504, 12.243, 6.849], [1.77, 7.08, 7.443], [1.858, 4.774, 8.385], [5.435, 4.77, 8.23], [7.067, 7.475, 9.623], [8.891, 6.975, 4.594]], "Se": [[12.958, 11.9, 11.984], [12.811, 1.851, 13.269], [6.932, 7.33, 5.974], [5.339, 12.588, 1.563], [6.032, 2.488, 2.625], [13.539, 6.67, 5.925], [13.405, 2.059, 9.32], [4.844, 12.912, 7.026], [9.301, 12.171, 10.595], [6.17, 7.199, 2.28], [6.002, 10.83, 9.98], [9.037, 8.816, 9.066], [2.266, 0.803, 12.225], [11.798, 2.035, 3.39], [7.855, 10.436, 2.648], [8.652, 0.035, 3.539], [2.145, 4.196, 0.198], [3.458, 6.6, 5.75], [1.602, 12.085, 1.243], [3.467, 9.165, 0.453], [1.606, 9.607, 9.909], [9.824, 7.83, 1.271], [5.211, 3.373, 6.265], [7.058, 9.373, 12.836], [1.415, 3.853, 3.883], [2.171, 5.692, 10.579], [12.344, 5.203, 1.364], [1.614, 7.098, 2.52], [2.795, 0.495, 4.101], [8.112, 11.971, 7.074]], "Si": [[9.992, 9.617, 2.743], [6.608, 3.359, 9.812], [11.777, 2.986, 1.301], [1.618, 6.036, 4.54], [0.945, 4.993, 1.958], [3.345, 12.375, 2.681], [9.513, 2.099, 3.158], [7.657, 8.614, 1.276], [0.931, 10.258, 11.977], [8.127, 10.906, 9.097], [3.021, 12.481, 5.698]], "Te": [[9.35, 2.748, 0.735], [10.748, 1.255, 6.682], [12.281, 7.462, 11.07], [1.015, 12.255, 7.204], [10.501, 8.974, 5.117], [11.723, 11.24, 1.996], [9.021, 4.158, 10.148], [10.158, 4.939, 5.738], [3.477, 10.447, 4.281]]}}, "structure_relaxed_by_dft": {"cubic_cell_side_angstrom": 13.616, "positions_angstrom": {"As": [[2.506, 11.525, 9.214], [6.393, 0.935, 4.321], [6.768, 5.065, 13.002], [3.32, 2.418, 10.849], [7.27, 2.485, 6.082], [1.249, 1.994, 0.729], [6.293, 1.179, 12.592], [5.566, 3.334, 11.686], [4.583, 10.649, 8.067], [11.654, 1.103, 9.423], [11.197, 10.256, 12.832], [0.233, 5.001, 11.383], [4.84, 6.361, 0.078], [13.448, 4.242, 8.982], [4.842, 8.417, 12.318], [6.569, 0.957, 9.068], [8.421, 3.889, 4.371], [13.083, 8.557, 13.064], [11.528, 12.211, 8.989], [2.665, 11.2, 12.886], [8.384, 6.209, 11.52], [4.858, 0.389, 10.707], [4.707, 1.349, 0.952], [7.838, 6.011, 7.877], [10.589, 12.516, 6.62], [2.194, 7.079, 7.65], [2.275, 4.755, 8.593], [5.635, 4.917, 8.266], [7.293, 7.554, 9.726], [9.085, 7.025, 4.627]], "Se": [[12.719, 11.964, 11.949], [12.756, 1.964, 13.178], [7.284, 7.587, 6.179], [5.276, 12.71, 1.524], [6.006, 2.624, 2.663], [0.109, 7.127, 6.405], [0.34, 1.867, 9.063], [4.673, 12.797, 6.953], [9.482, 12.468, 10.264], [5.897, 7.096, 2.098], [6.135, 11.054, 9.887], [9.252, 8.932, 9.445], [2.439, 0.959, 12.511], [11.797, 1.866, 3.298], [7.684, 10.069, 3.075], [8.612, 0.102, 3.754], [2.125, 4.262, 0.604], [3.485, 6.751, 5.627], [1.505, 12.133, 1.16], [3.198, 9.101, 0.295], [1.494, 9.46, 9.993], [9.639, 7.919, 1.117], [5.278, 3.811, 6.185], [6.903, 9.469, 12.934], [1.036, 4.113, 4.253], [2.508, 5.71, 10.806], [12.161, 5.17, 1.491], [1.21, 7.256, 2.675], [2.594, 0.201, 4.098], [8.32, 11.688, 6.846]], "Si": [[9.919, 9.604, 2.676], [6.693, 3.181, 9.597], [11.638, 2.951, 1.268], [1.444, 6.316, 4.742], [0.702, 5.086, 2.208], [3.299, 12.265, 2.566], [9.518, 2.117, 3.207], [7.444, 8.593, 1.358], [0.672, 10.291, 11.951], [8.281, 10.978, 9.005], [3.024, 12.084, 5.54]], "Te": [[9.218, 2.796, 0.785], [10.521, 1.481, 7.082], [12.423, 7.164, 10.915], [1.086, 11.398, 6.989], [10.989, 8.855, 4.803], [11.288, 11.391, 1.593], [9.024, 3.954, 10.347], [10.407, 5.023, 5.628], [3.634, 10.212, 3.957]]}}, "run_times": ["a learned potential's quench at 0.5 K/ps in LAMMPS, 4 melts to a run, 4 runs (400 atoms): 4,785 to 5,767 s each on 4 vCPUs (AMD EPYC).", "a learned potential's quench of 6 small cells in LAMMPS (79 atoms): 261 s on 4 vCPUs (AMD EPYC).", "r²SCAN-D3 relaxation, 6 runs (78 to 80 atoms): 95 to 400 s each on 16 vCPUs (AMD EPYC, Intel Xeon).", "r²SCAN-D3 single point, 6 runs (78 to 80 atoms): 10 to 20 s each on 16 vCPUs (AMD EPYC, Intel Xeon).", "HSE06 single point, 6 runs (78 to 80 atoms): 26 to 78 s each on 16 vCPUs (AMD EPYC, Intel Xeon)."]}